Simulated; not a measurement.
{"formula": "Na5CaTaP4", "space_group": "Cc", "property": "band gap", "method": {"name": "HSE06, without phonons or spin–orbit coupling, but for the values that name the coupling", "program": "dft", "known_error": "In our tests on 150 semiconductors to which it gave 1 to 4 eV, HSE06 missed the measured gap by 0.3 eV on average, and was up to about 1 eV too narrow in ionic ones."}, "notes": ["HSE06's band edges were sought on its k-mesh, at points where the ground state's bands lie at or near their edges, and where its own levels pointed to a narrower gap. So a place that symmetry doesn't fix is usually taken from those bands, and is only rough.", "The change that spin–orbit coupling makes to the gap is from HSE06 made self-consistent with it.", "Coordinates of k are in the reciprocal axes of the conventional cell."], "values": {"band_gap_eV": 2.09, "gap_type": "indirect", "valence_top_at": "near k = (0.51, 0.07, 0.36)", "conduction_bottom_at": "Γ", "least_direct_gap_eV": 2.3, "least_direct_gap_at": "Γ", "band_gap_with_spin_orbit_eV": 2.08, "least_direct_gap_with_spin_orbit_eV": 2.3}, "structure": {"cell": {"a": 9.205, "b": 15.996, "c": 7.183, "beta": 91.61}, "sites": [["Na", "4a", 0, 0.0338, 0], ["Na", "4a", 0.0094, 0.359, 0.3321], ["Na", "4a", 0.2271, 0.4303, 0.8032], ["Na", "4a", 0.2873, 0.0707, 0.3471], ["Na", "4a", 0.3018, 0.2663, 0.497], ["Ca", "4a", 0.2063, 0.2359, 0.0047], ["Ta", "4a", 0.0067, 0.1661, 0.6107], ["P", "4a", 0.0007, 0.3073, 0.7211], ["P", "4a", 0.01, 0.1711, 0.2793], ["P", "4a", 0.2165, 0.0981, 0.7355], ["P", "4a", 0.2878, 0.401, 0.1976]], "relaxed_in": "r²SCAN", "starting_structure": "a guess, made by putting other elements into another crystal's structure, and relaxing or resizing it with learned potentials"}, "ground_state": {"method": "r²SCAN", "program": "dft", "energy_above_hull_meV_per_atom": 0, "band_gap_eV": 1.72, "band_gap_with_spin_orbit_eV": 1.72, "magnetic_order": "none"}, "run_times": {"this_property": ["HSE06 single point with band energies (22 atoms, 24 k-points, bands at 4 k-points): 56 s on 32 vCPUs (Intel Xeon).", "HSE06 single point with band energies (22 atoms, 8 k-points, bands at 1 k-point): 22 s on 16 vCPUs (Intel Xeon).", "HSE06+SOC single point with band energies (22 atoms, 8 k-points, bands at 1 k-point): 52 s on 32 vCPUs (AMD EPYC).", "Together these used 63 vCPU-minutes."]}}